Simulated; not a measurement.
{"formula": "Fr3NbF8", "space_group": "I-42m", "property": "orbital make-up of the electronic states", "method": {"name": "r²SCAN, with Löwdin's projections of the states", "program": "our DFT code", "known_error": "In our tests on 61 crystals, our DFT code and VASP agreed within 0.05 eV on a centre and 1 point on a share nine times in ten, but another choice of orbitals often changes a share by 10 to 60% of itself, and typically moves a centre by 0.1 eV, or by 0.3 for an early metal's d and 0.7 for a metal's p."}, "notes": ["Our DFT code projects the states on free atoms' orbitals, made orthogonal by Löwdin's method, and our own script averages over energy, so counts and shares are approximate.", "A shell's centre is the mean energy of the middle 80% of its filled states, over all its element's atoms, and its marks are the means around their 10% and 90% points. Its count includes its share of the bonds, so a formally empty shell has one too.", "What a shell has below the lowest energy that is counted, as in the 2s bands of N, O and F, is left out, so its count can be short.", "Energies are from the valence-band top, and states are counted down to −12 eV. A shell may have gaps between its marks, so its centre is a mean and needn't be a level. Weight in a distant band can pull a mark far out, and the centre too.", "The shares of the highest filled and the lowest empty state are means over any states that are degenerate with them. Those within 0.3 eV can differ, since a flatter band nearby can outweigh that state.", "The rest of the states lies in shells that aren't named, such as most elements' outer s, or in no orbital, as between the atoms. Most metals' empty p shells aren't projected on, so their neighbours' counts and shares take in part of that weight.", "The values leave out spin–orbit coupling.", "The remaining notes are on the crystal's structure and ground state.", "Nearly all the compounds of Fr from which the hull is built are copies of like elements' compounds, so a missing competing phase is likelier than usual.", "The gap of a halide in r²SCAN is typically 25 to 35% too narrow, by our tests."], "structure": {"cell": {"a": 7.283, "c": 9.216}, "sites": [["Fr", "2a", 0, 0, 0], ["Fr", "4d", 0, 0.5, 0.25], ["Nb", "2b", 0, 0, 0.5], ["F", "8i", 0.1157, 0.1157, 0.3206], ["F", "8i", 0.1863, 0.1863, 0.5623]], "relaxed_in": "r²SCAN", "starting_structure": "a guess, made by putting other elements into another crystal's structure, with its cell estimated from like compounds, by learned potentials and a fit to DFT's volumes"}, "values": {"filled_shells": {"Nb 4d": {"electrons_per_atom": 2.1, "centre_eV": -3.6, "lower_mark_eV": -4.5, "upper_mark_eV": -2.8}, "F 2p": {"electrons_per_atom": 5.6, "centre_eV": -1.79, "lower_mark_eV": -3.8, "upper_mark_eV": -0.3}}, "shares_within_0.3_eV_of_the_valence_band_top_percent": {"F 2p": 98, "the rest": 1}, "shares_within_0.3_eV_of_the_conduction_band_bottom_percent": {"Nb 4d": 73, "F 2p": 21, "the rest": 6}, "shares_of_the_highest_filled_state_percent": {"F 2p": 98, "the rest": 2}, "shares_of_the_lowest_empty_state_percent": {"Nb 4d": 72, "F 2p": 17, "the rest": 11}}, "ground_state": {"method": "r²SCAN", "program": "our DFT code", "energy_above_hull_meV_per_atom": 0, "magnetic_order": "none"}, "run_times": {"this_property": ["Our DFT code, r²SCAN single point with density of states (12 atoms, 5×5×5 k-mesh, 11×11×11 k-mesh for the density of states): 63 s on 16 vCPUs (Intel Xeon)."]}}